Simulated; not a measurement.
{"property": "binding of a point defect to a dislocation", "host": "Nb", "host_structure": "bcc", "dislocation": "1/2⟨111⟩ screw dislocation", "burgers_vector": "1/2⟨111⟩, 2.83 Å long", "line": "⟨111⟩", "defect": "Al in place of Nb", "series": ["Substitutes for Nb, and its vacancy, at the 1/2⟨111⟩ screw dislocation in Nb, by defect", "Al in place of Nb at the dislocations of Nb, by dislocation", "Substitutional Al at the 1/2⟨111⟩ screw dislocation in bcc elements, by host"], "definition": "The defect's energy in the perfect crystal less that at its best place found at the core, each over the same cell without it, so that a positive value means attraction. The defect is defined by the atoms added and removed, and may take any shape.", "cell": "A periodic cell of 405 atoms, 8.5 Å long along the line, has two straight dislocations of opposite sign. Each lies 20 Å from the nearest other, and the cell was strained to cancel its mean normal stresses across the line, which leaves shear stresses of up to 0.1 GPa. One dislocation takes the defect.", "method": "Plane-wave PAW DFT in our DFT code, at 0 K, with no vibrations or spin–orbit coupling. Every run has a cutoff of 330 eV (the middle of its fade, and below the program's default for many elements) and Gaussian smearing of 0.25 eV. PBEsol relaxed the structures, at its own lattice. The values in r²SCAN and RPBE are single points on those, scaled to each one's own volume. Each supercell's energy follows our DFT code's search for lower electronic states, magnetic ones included. The reference is a perfect supercell of 216 atoms with the same length along the line. Forces are under 0.02 eV/Å, with the atoms over 11 Å across the line from the defect held, on a 1×1×2 k-mesh that is shifted by a quarter step. Half-shifted meshes of 2×2×7 and 3×3×7 in the two cells, run from the same moments with no new search, change PBEsol's binding by +0.06 eV, which is added to each method's value. They also decide between places within 0.08 eV.", "search": "At the core the learned potential PET-MAD made 31 relaxations, from unlike sites and from random leaps. DFT relaxed 5 structures: the lowest of those and some sites picked for their strain or bonding. The perfect crystal was searched likewise, with 1 in DFT.", "known_errors": "This kind of calculation narrowly missed its check against measurements. r²SCAN gave 9 of 13 bindings within a factor of 1.5 (median error 18%), while H in Al, N in Fe, O in Ta and Ag in Al were 36 to 70% too weak. Differences between like cases had 13 of 16 signs right, but a median error of 53%, where 50% was allowed. That covers only the hosts Al, Fe, Ni, Cu, Ag, Ta and W. In a test with embedded-atom potentials, this cell bound a vacancy 1% more strongly in W and 7% more strongly in Fe than a cell over twice as wide. In 5 DFT repeats, a line at least half as long again changed the binding by 0.015 eV (3%) on average. In 11 random cases, a search twice as wide and from another seed changed none by over 0.03 eV (3%). On nine bindings in Al, Cu, Mo and W, eight of them in smaller cells, r²SCAN in VASP differed by 0.012 eV (2%) on average, and by at most 0.035 eV (9%). On 27 in Al, Nb and Ta it differed by 0.029 eV (4%) on average, and most for Fe, whose moments differed too: by 0.12 eV (14%) in Ta, and by 0.23 eV in Nb, where our DFT code found no binding. In 58 tests of r²SCAN, PBEsol and RPBE on small cells, these settings gave forces within 0.5% of those at 600 eV with the default cores.", "binding_energy_eV": {"PBEsol": 0.03, "r²SCAN": 0.05, "RPBE": 0.07}, "agreement": "At least one is within 0.03 eV of zero, so the sign is unsure. They span 0.04 eV, or 80% of their mean size.", "by_place": {"about": "PBEsol's binding at each unlike place that it relaxed, on the relaxations' mesh, plus the finer meshes' change of the best place's binding. So the other rows can be 0.1 eV off.", "columns": ["x from the core's middle (Å)", "y", "the clean site's volume (% over the crystal's)", "nearest atoms", "binding (eV)"], "rows": [[-2.6, 1.8, 0.8, "12 Nb at 2.74–3.20 Å", 0.03], [9.7, -9.7, 0.1, "14 Nb at 2.82–3.26 Å", 0.06, "between the dislocations"], [1.5, 8.8, -0.6, "14 Nb at 2.79–3.32 Å", -0.02], [-1.2, -0.6, 2.8, "12 Nb at 2.75–3.32 Å", -0.05], [-5.3, -2.8, 0.3, "14 Nb at 2.81–3.35 Å", -0.06]]}, "structures_in_PBEsol": {"about": "Of the main states. Atoms are given in Å from the guest, with z along the line, and at the core y normal to {110}. The crystal's nearest neighbours are 2.83 Å apart. A Löwdin charge depends on its basis, and suits only a comparison of the two places.", "clean_core": {"atoms_unlike_the_crystal's_by_common_neighbour_analysis_in_2.83_ang_of_line": {"other": 3}}, "at_the_core": {"ang_from_the_core's_middle": 3.2, "clean_site's_Voronoi_volume_percent_over_the_crystal's": 0.8, "nearest_atoms": "12 Nb at 2.74–3.20 Å", "ang_off_its_site": 0.13, "host_atoms_that_moved_over_0.3_bonds": 0, "Lowdin_charge_e": -0.58, "moment_added_to_the_cell_muB": 0.0, "atoms": ["Al 0.00 0.00 0.00", "Nb -2.61 -0.04 -0.85", "Nb -1.21 2.32 0.86", "Nb 0.14 -0.11 2.80", "Nb 0.16 -0.08 -2.80", "Nb 2.78 -0.10 0.37", "Nb 1.45 -2.39 -0.33", "Nb 1.49 2.21 -1.30", "Nb -1.20 -2.38 1.32", "Nb -1.21 -2.33 -1.51", "Nb 1.44 2.19 1.52", "Nb -2.51 -0.06 1.98", "Nb -1.15 2.24 -1.97", "Nb 2.91 -0.10 -2.49", "Nb 1.52 -2.52 2.53"]}, "in_the_perfect_crystal": {"nearest_atoms": "14 Nb at 2.83–3.23 Å", "ang_off_its_site": 0.0, "host_atoms_that_moved_over_0.3_bonds": 0, "Lowdin_charge_e": -0.59, "moment_added_to_the_cell_muB": 0.0, "atoms": ["Al 0.00 0.00 0.00", "Nb 0.00 0.00 2.83", "Nb 0.00 0.00 -2.83", "Nb -1.34 2.33 0.95", "Nb 1.34 -2.33 -0.95", "Nb -2.69 0.00 -0.95", "Nb 2.69 0.00 0.95", "Nb 1.35 2.33 -0.96", "Nb -1.35 -2.33 0.96", "Nb -2.63 0.00 1.86", "Nb 2.63 0.00 -1.86", "Nb 1.32 2.28 1.86", "Nb -1.32 -2.28 -1.86", "Nb -1.32 2.28 -1.87", "Nb 1.32 -2.28 1.87"]}}, "run_times": ["PBEsol relaxation of the host alone in the dipole's cell, with a search for lower electronic states, in our DFT code (405 atoms): 86 s on one H200.", "a search of a defect's sites and shapes, with the learned potential PET-MAD, 2 runs (216 to 405 atoms): 66 to 81 s each on 16 vCPUs (AMD EPYC).", "PBEsol relaxation of the defect in the dipole's cell, with a search for lower electronic states, in our DFT code, 5 runs (405 atoms): 78 to 81 s each on one H100.", "PBEsol single point of the host alone in the dipole's cell, on a finer mesh, in our DFT code (405 atoms): 27 s on one H200.", "PBEsol single point of the defect in the dipole's cell, on a finer mesh, in our DFT code, 2 runs (405 atoms): 27 to 28 s each on one H100.", "r²SCAN single point of the defect in the dipole's cell, with a search for lower electronic states, in our DFT code (405 atoms): 121 s on one H100.", "r²SCAN single point of the host alone in the dipole's cell, with a search for lower electronic states, in our DFT code (405 atoms): 124 s on one H100.", "RPBE single point of the defect in the dipole's cell, with a search for lower electronic states, in our DFT code (405 atoms): 69 s on one H100.", "RPBE single point of the host alone in the dipole's cell, with a search for lower electronic states, in our DFT code (405 atoms): 76 s on one H200.", "PBEsol relaxation of the host alone in the perfect supercell, with a search for lower electronic states, in our DFT code (216 atoms): 707 s on 16 vCPUs (AMD EPYC).", "PBEsol relaxation of the defect in the perfect supercell, with a search for lower electronic states, in our DFT code (216 atoms): 28 s on one H100.", "PBEsol single point of the host alone in the perfect supercell, on a finer mesh, in our DFT code (216 atoms): 22 s on one H200.", "PBEsol single point of the defect in the perfect supercell, on a finer mesh, in our DFT code (216 atoms): 19 s on one H100.", "r²SCAN single point of the defect in the perfect supercell, with a search for lower electronic states, in our DFT code (216 atoms): 41 s on one H100.", "r²SCAN single point of the host alone in the perfect supercell, with a search for lower electronic states, in our DFT code (216 atoms): 1,597 s on 16 vCPUs (AMD EPYC).", "RPBE single point of the defect in the perfect supercell, with a search for lower electronic states, in our DFT code (216 atoms): 26 s on one H100.", "RPBE single point of the host alone in the perfect supercell, with a search for lower electronic states, in our DFT code (216 atoms): 891 s on 16 vCPUs (AMD EPYC)."]}